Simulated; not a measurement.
{"material": "Fm-3m KBr(100) on P3₁21 Te(10-10)", "family": "junctions of semiconductors and insulators", "design": {"substrate": "Te", "film": "KBr", "fit": 1}, "method": "One abrupt interface between two stoichiometric slabs in vacuum, at 0 K, with the film strained to the substrate. Indices are on the axes of each space group's standard setting. Each crystal was relaxed beforehand in r²SCAN+rVV10 in VASP. The learned potential PET-MAD ranked its faces and endings, and with D3 chose the arrangement, and but for magnetic metals and some other magnets set the film's thinning and inner displacements and each slab's far face, which DFT holds as they are. r²SCAN+rVV10 in our DFT code (PAW, 480 eV, dipole correction) relaxed up to 6 Å on each side of the interface, and the same atoms of each slab alone, for up to three pairs of endings. The values are those of the pair with the highest work of separation less the cost of its two cuts, which is the potential's less what the bare slabs gain in DFT. Band edges are those of the unstrained bulk crystals in HSE06, plus any spin–orbit shift from r²SCAN in VASP, lined up by the atoms' potentials in each slab's middle, and followed to the interface along any field there.", "check_against_measurements": {"summary": "The valence offsets were compared with published measurements on 103 pairs, whatever face was measured, and the conduction offsets on 40, many of them derived from measured gaps. They were 0.91 and 0.93 eV off (root mean square). Half of the valence offsets were within 0.38 eV, but 19 missed by over 1 eV, and the worst by 3.9 eV. Sorted afterwards, those with a face that is said to be made neutral by a partly filled plane, or with a warning of a field, did no better than predicting no change, and those with a gap of over 6 eV were about 1.2 eV off. The work and the dipole are unchecked. About a fifth of the library was added after this comparison: most of its magnets, ordered alloys and semimetals, every crystal of over 24 atoms, and those with Pr, Nd or a noble gas.", "properties": {"valence offset": {"bar": "missed, with a mean error in a change of 0.92 eV, against a bar of 0.35 and 1.76 for predicting no change", "least_change_taken_as_resolved": "0.95 eV"}, "conduction offset": {"bar": "missed, with a mean error in a change of 0.70 eV, against a bar of 0.35 and 1.42 for predicting no change", "least_change_taken_as_resolved": "0.95 eV"}}}, "known_limit": "Our DFT code often warns that a k-mesh, which is shifted off Γ, lacks the crystal's symmetry. For 107 bulk crystals with that warning, the HSE06 gaps were within 0.1 eV of VASP's. Its effect on the slabs is untested.", "warnings": ["Nothing tests how far the two crystals would react in time, or whether this interface could be grown. Other faces, endings or oxygen contents can give very different values."], "substrate": {"formula": "Te", "space_group": "P3_121", "lattice_lengths_A": [4.467, 4.467, 5.95], "face": "(10-10)", "cells_in_the_ending": 1, "outer_planes_before_relaxing": "Te, Te at 1.0 Å, Te at 2.1 Å", "hse06_gap_eV": 0.41, "r2scan_rvv10_gap_without_spin_orbit_coupling_eV": 0.34, "spin_orbit_coupling_included": true, "bare_ionisation_energy_eV": 4.7, "bare_electron_affinity_eV": 4.29}, "film": {"formula": "KBr", "space_group": "Fm-3m", "lattice_lengths_A": [6.545, 6.545, 6.545], "face": "(100)", "cells_in_the_ending": 1, "outer_planes_before_relaxing": "KBr, KBr at 3.3 Å", "on_the_relaxed_bare_face": "each element's outermost atom lies at a depth of 0.0 Å for Br and 0.0 Å for K", "note": "The lattice lengths are the unstrained crystal's, and the bare levels the strained film's.", "hse06_gap_eV": 5.52, "r2scan_rvv10_gap_without_spin_orbit_coupling_eV": 5.05, "spin_orbit_coupling_included": true, "bare_ionisation_energy_eV": 6.45, "bare_electron_affinity_eV": 0.94}, "fit": "4 cells of KBr(100) on 3 of Te(10-10), with [011] along [1-210], in 79.7 Å² and 102 atoms; the film is strained by −3.5% and −3.6% in the plane and +0.5% along its normal", "values": {"valence_offset_eV": -2.2, "conduction_offset_eV": 2.9, "work_of_separation_J_per_m2": 0.21, "shortest_distance_across_A": 3.49, "interface_dipole_eV": -0.45, "alignment": "straddling (type I), with the lower conduction edge in Te and the higher valence edge in Te"}, "standard_errors": {}, "definitions": {"valence_offset_eV": "The film's valence edge less the substrate's.", "conduction_offset_eV": "The film's conduction edge less the substrate's.", "work_of_separation_J_per_m2": "The energy to part the interface into two relaxed slabs, with the film still strained.", "shortest_distance_across_A": "The shortest distance between an atom of the substrate and one of the film.", "interface_dipole_eV": "How far joining raises the film's levels against the substrate's, from where a common vacuum level puts them."}, "search": ["the learned potential PET-MAD, with D3's dispersion, relaxed 32 placings, and has a work of separation of 0.26 J/m² for this one", "Te ends, before relaxing and in one cell of its face, in Te, Te at 1.0 Å, Te at 2.1 Å", "KBr ends, before relaxing and in one cell of its face, in KBr, KBr at 3.3 Å"], "other_endings": [], "bonding": "shortest distance across 3.49 Å (Br–Te, the film's atom first); contacts within 1.17 times their covalent radii and 0.7 Å of both atoms' shortest: K–Te 2.5 per nm² at 3.65–3.67 Å", "structure": {"cell_A": [[4.467, 0.0, 0.0], [0.0, 17.851, 0.0], [0.0, 0.0, 56.0]], "symbols": "Te Te Te Te Te Te Te Te Te Te Te Te Te Te Te Te Te Te Te Te Te Te Te Te Te Te Te Te Te Te Te Te Te Te Te Te Te Te Te Te Te Te Te Te Te Te Te Te Te Te Te Te Te Te K Br K Br K Br K Br K Br K Br K Br K Br K Br K Br K Br K Br K Br K Br K Br K Br K Br K Br K Br K Br K Br K Br K Br K Br", "substrate_atoms": 54, "positions_from_the_learned_potential_A": [[2.75, 17.74, 7.43], [1.07, 1.9, 8.34], [2.82, 3.88, 9.46], [0.57, 17.84, 11.35], [3.28, 1.98, 12.36], [0.59, 3.97, 13.39], [2.83, 0.0, 15.21], [1.05, 1.98, 16.23], [2.83, 3.97, 17.26], [0.59, 0.0, 19.07], [3.28, 1.98, 20.1], [0.59, 3.97, 21.13], [2.83, 0.0, 22.94], [1.05, 1.98, 23.97], [2.81, 3.97, 24.98], [0.57, 0.1, 26.85], [3.32, 2.06, 28.01], [0.56, 4.09, 28.9], [2.75, 5.84, 7.43], [1.07, 7.85, 8.34], [2.82, 9.83, 9.46], [0.57, 5.94, 11.35], [3.28, 7.93, 12.36], [0.59, 9.92, 13.39], [2.83, 5.95, 15.21], [1.05, 7.93, 16.23], [2.83, 9.92, 17.26], [0.59, 5.95, 19.07], [3.28, 7.93, 20.1], [0.59, 9.92, 21.13], [2.83, 5.95, 22.94], [1.05, 7.93, 23.97], [2.79, 9.93, 24.99], [0.53, 6.01, 26.86], [3.25, 7.96, 27.94], [0.49, 9.96, 28.88], [2.75, 11.79, 7.43], [1.07, 13.8, 8.34], [2.82, 15.78, 9.46], [0.57, 11.89, 11.35], [3.28, 13.88, 12.36], [0.59, 15.87, 13.39], [2.83, 11.9, 15.21], [1.05, 13.88, 16.23], [2.83, 15.87, 17.26], [0.59, 11.9, 19.07], [3.28, 13.88, 20.1], [0.59, 15.87, 21.13], [2.83, 11.9, 22.94], [1.05, 13.88, 23.97], [2.8, 15.88, 24.98], [0.52, 12.0, 26.94], [3.24, 13.98, 28.04], [0.46, 16.04, 28.9], [1.29, 11.54, 48.55], [3.52, 9.31, 48.57], [3.53, 13.78, 45.27], [1.3, 11.55, 45.26], [1.29, 11.54, 41.98], [3.52, 13.77, 41.98], [3.52, 13.77, 38.69], [1.29, 11.54, 38.69], [1.28, 11.55, 35.41], [3.52, 9.3, 35.41], [3.54, 13.77, 32.03], [1.3, 11.58, 32.2], [1.29, 7.08, 48.55], [3.52, 4.85, 48.57], [3.53, 9.31, 45.27], [1.3, 7.08, 45.26], [1.29, 7.08, 41.98], [3.52, 9.31, 41.98], [3.52, 9.31, 38.69], [1.29, 7.08, 38.69], [1.28, 7.08, 35.33], [3.52, 4.85, 35.39], [3.48, 9.34, 32.1], [1.24, 7.1, 32.01], [1.29, 2.62, 48.55], [3.52, 0.39, 48.57], [3.53, 4.85, 45.27], [1.3, 2.62, 45.26], [1.29, 2.61, 41.98], [3.52, 4.85, 41.98], [3.52, 4.85, 38.69], [1.29, 2.61, 38.69], [1.28, 2.59, 35.36], [3.52, 0.39, 35.39], [3.47, 4.86, 32.09], [1.27, 2.58, 32.11], [1.29, 16.0, 48.55], [3.52, 13.77, 48.57], [3.53, 0.39, 45.27], [1.3, 16.01, 45.26], [1.29, 16.0, 41.98], [3.52, 0.38, 41.98], [3.52, 0.38, 38.69], [1.29, 16.0, 38.69], [1.28, 16.01, 35.46], [3.52, 13.77, 35.42], [3.53, 0.34, 31.89], [1.33, 15.99, 32.32]], "relaxed_positions_A": [[2.75, 17.74, 7.43], [1.07, 1.9, 8.34], [2.82, 3.88, 9.46], [0.57, 17.84, 11.35], [3.28, 1.98, 12.36], [0.59, 3.97, 13.39], [2.83, 0.0, 15.21], [1.05, 1.98, 16.23], [2.83, 3.97, 17.26], [0.59, 0.0, 19.07], [3.28, 1.98, 20.1], [0.59, 3.97, 21.13], [2.83, 0.0, 22.94], [1.05, 1.98, 23.97], [2.81, 3.97, 24.99], [0.57, 0.08, 26.83], [3.31, 2.04, 27.96], [0.55, 4.06, 28.88], [2.75, 5.84, 7.43], [1.07, 7.85, 8.34], [2.82, 9.83, 9.46], [0.57, 5.94, 11.35], [3.28, 7.93, 12.36], [0.59, 9.92, 13.39], [2.83, 5.95, 15.21], [1.05, 7.93, 16.23], [2.83, 9.92, 17.26], [0.59, 5.95, 19.07], [3.28, 7.93, 20.1], [0.59, 9.92, 21.13], [2.83, 5.95, 22.94], [1.05, 7.93, 23.97], [2.8, 9.93, 25.0], [0.55, 5.98, 26.83], [3.25, 7.94, 27.89], [0.49, 9.94, 28.87], [2.75, 11.79, 7.43], [1.07, 13.8, 8.34], [2.82, 15.78, 9.46], [0.57, 11.89, 11.35], [3.28, 13.88, 12.36], [0.59, 15.87, 13.39], [2.83, 11.9, 15.21], [1.05, 13.88, 16.23], [2.83, 15.87, 17.26], [0.59, 11.9, 19.07], [3.28, 13.88, 20.1], [0.59, 15.87, 21.13], [2.83, 11.9, 22.94], [1.05, 13.88, 23.97], [2.8, 15.88, 24.98], [0.53, 11.96, 26.93], [3.24, 13.95, 27.99], [0.48, 16.01, 28.88], [1.29, 11.54, 48.53], [3.52, 9.31, 48.56], [3.53, 13.78, 45.26], [1.29, 11.55, 45.25], [1.29, 11.54, 41.97], [3.52, 13.77, 41.97], [3.52, 13.77, 38.68], [1.29, 11.54, 38.68], [1.28, 11.55, 35.41], [3.51, 9.3, 35.39], [3.54, 13.76, 32.08], [1.3, 11.57, 32.13], [1.29, 7.08, 48.53], [3.52, 4.85, 48.56], [3.53, 9.31, 45.26], [1.29, 7.08, 45.25], [1.29, 7.08, 41.97], [3.52, 9.31, 41.97], [3.52, 9.31, 38.68], [1.29, 7.08, 38.68], [1.28, 7.08, 35.35], [3.51, 4.85, 35.36], [3.48, 9.33, 32.15], [1.24, 7.1, 31.94], [1.29, 2.62, 48.53], [3.52, 0.39, 48.56], [3.53, 4.85, 45.26], [1.29, 2.62, 45.25], [1.29, 2.61, 41.97], [3.52, 4.85, 41.97], [3.52, 4.85, 38.68], [1.29, 2.61, 38.68], [1.28, 2.6, 35.38], [3.52, 0.39, 35.34], [3.47, 4.87, 32.11], [1.27, 2.59, 32.05], [1.29, 16.0, 48.53], [3.52, 13.77, 48.56], [3.53, 0.39, 45.26], [1.29, 16.01, 45.25], [1.29, 16.0, 41.97], [3.52, 0.38, 41.97], [3.52, 0.38, 38.68], [1.29, 16.0, 38.68], [1.28, 16.01, 35.46], [3.52, 13.77, 35.39], [3.53, 0.35, 31.98], [1.33, 15.98, 32.26]], "largest_force_eV_per_A": 0.043}, "run_times": ["structure search with the learned potential PET-MAD and D3 (102 atoms): 96 s on 16 vCPUs (AMD EPYC).", "r²SCAN+rVV10 potentials and edges of a bulk crystal in our DFT code, 2 runs (2 to 3 atoms): 4 s each on 16 vCPUs (AMD EPYC).", "HSE06 band edges of a bulk crystal in our DFT code, 2 runs (2 to 3 atoms): 7 to 13 s each on 16 vCPUs (AMD EPYC, Intel Xeon).", "r²SCAN+rVV10 relaxation of a slab in our DFT code, 3 runs (48 to 102 atoms): 39 to 358 s each on 16 vCPUs (Intel Xeon).", "r²SCAN+rVV10 single point of a slab in our DFT code, 3 runs (48 to 102 atoms): 57 to 245 s each on 16 vCPUs (Intel Xeon)."]}